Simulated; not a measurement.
{"material": "Cmcm NiB(110) on R-3m LaCuO₂(01-12)", "family": "metals on semiconductors and insulators", "design": {"substrate": "LaCuO2", "film": "NiB", "fit": 1}, "method": "One abrupt interface between two stoichiometric slabs in vacuum, at 0 K, with the film strained to the substrate. Indices are on the axes of each space group's standard setting. Each crystal was relaxed beforehand in r²SCAN+rVV10 in VASP. The learned potential PET-MAD ranked its faces and endings, and with D3 chose the arrangement, and but for magnetic metals and some other magnets set the film's thinning and inner displacements and each slab's far face, which DFT holds as they are. r²SCAN+rVV10 in our DFT code (PAW, 480 eV, dipole correction) relaxed up to 6 Å on each side of the interface, and the same atoms of each slab alone, for up to three pairs of endings. The values are those of the pair with the highest work of separation less the cost of its two cuts, which is the potential's less what the bare slabs gain in DFT. Band edges are those of the unstrained bulk crystals in HSE06, plus any spin–orbit shift from r²SCAN in VASP, lined up by the atoms' potentials in each slab's middle, and followed to the interface along any field there.", "check_against_measurements": {"summary": "The barriers were compared with published measurements on 249 pairs, whatever face was measured and with a pair's two barriers related by its measured gap, and were 0.45 eV off for electrons and 0.53 for holes (root mean square), with the largest misses on wide gaps. Their differences between two substrates under one metal beat predicting none, though for electrons only narrowly without the gaps of over 5 eV, but those between two metals on one substrate didn't: they were 0.44 eV off against 0.38, though 70% of those measured at 0.2 eV or more had the right sign. The works were compared with those of 62 pairs, mostly from liquid drops on ceramics or glass and then raised by 28% (the median by which the solid metals' calculated surface energies exceed their liquids' measured surface tensions), and were 0.76 J/m² too high on average, most of all on nitrides, SiC and diamond, and their differences were worse than predicting none (1.04 against 0.54 J/m²). The dipole is unchecked. Where two metals' barriers were calculated to differ by 0.65 eV or more, the measured difference was typically a third of that, so a ranking of metals is the calculation's, and may not hold in real contacts. The 25 electron barriers that were calculated at 0.6 eV or less, with 1.5 eV or more for holes, were 0.5 eV too low on average. About a fifth of the library was added after this comparison: most of its magnets, ordered alloys and semimetals, every crystal of over 24 atoms, and those with Pr, Nd or a noble gas. Eleven electron barriers with those metals, seven of them Cr's, were then 0.77 eV off, or 0.43 without Cr on BN, which was 2.2 eV too low. Three more were stopped unfinished.", "properties": {"electron barrier": {"bar": "missed, with an error in a change of substrate of 0.63 eV, against a bar of 0.40 and 1.31 for predicting no change", "least_change_taken_as_resolved": "0.65 eV"}, "hole barrier": {"bar": "missed, with an error in a change of substrate of 0.80 eV, against a bar of 0.40 and 1.71 for predicting no change", "least_change_taken_as_resolved": "0.8 eV"}}, "failed": {"a barrier's change between two metals on one substrate": "an error of 0.44 eV, against a bar of 0.40 and 0.38 for predicting no change", "work of separation": "an error in a change of 1.04 J/m², against a bar of 0.45 and 0.54 for predicting no change"}}, "known_limit": "Against measurements of liquid metals on crystals with a gap, this method's works of separation did worse than predicting no change. They are those of ideal, clean faces, and can be many times the measured ones, above all on diamond, SiC and nitrides. Our DFT code often warns that a k-mesh, which is shifted off Γ, lacks the crystal's symmetry. For 107 bulk crystals with that warning, the HSE06 gaps were within 0.1 eV of VASP's. Its effect on the slabs is untested.", "warnings": ["Nothing tests how far the two crystals would react in time, or whether this interface could be grown. Other faces, endings or oxygen contents can give very different values."], "substrate": {"formula": "LaCuO2", "space_group": "R-3m", "lattice_lengths_A": [3.832, 3.832, 16.906], "face": "(01-12)", "cells_in_the_ending": 1, "outer_planes_before_relaxing": "O, LaCu at 0.7 Å, O at 1.3 Å", "on_the_relaxed_bare_face": "each element's outermost atom lies at a depth of 0.0 Å for O, 0.5 Å for La and 0.6 Å for Cu", "hse06_gap_eV": 3.82, "r2scan_rvv10_gap_without_spin_orbit_coupling_eV": 2.72, "spin_orbit_coupling_included": true, "bare_ionisation_energy_eV": 5.32, "bare_electron_affinity_eV": 1.51}, "film": {"formula": "NiB", "space_group": "Cmcm", "lattice_lengths_A": [2.908, 7.304, 2.959], "face": "(110)", "cells_in_the_ending": 1, "outer_planes_before_relaxing": "Ni, B at 0.8 Å, B at 1.1 Å, Ni at 1.9 Å", "on_the_relaxed_bare_face": "each element's outermost atom lies at a depth of 0.0 Å for Ni and 0.5 Å for B", "note": "The lattice lengths are the unstrained crystal's, and the bare levels the strained film's.", "bare_work_function_eV": 4.81}, "fit": "2 cells of NiB(110) on 1 of LaCuO₂(01-12), with [1-10] along [2-1-10], in 23.2 Å² and 56 atoms; the film is strained by +2.3% and −2.5% in the plane and +0.5% along its normal", "values": {"electron_barrier_eV": 1.88, "hole_barrier_eV": 1.93, "work_of_separation_J_per_m2": 1.74, "shortest_distance_across_A": 1.93, "interface_dipole_eV": 1.42}, "standard_errors": {}, "definitions": {"electron_barrier_eV": "The substrate's conduction edge less the Fermi level.", "hole_barrier_eV": "The Fermi level less the substrate's valence edge.", "work_of_separation_J_per_m2": "The energy to part the interface into two relaxed slabs, with the film still strained.", "shortest_distance_across_A": "The shortest distance between an atom of the substrate and one of the film.", "interface_dipole_eV": "How far joining raises the film's levels against the substrate's, from where a common vacuum level puts them."}, "search": ["the learned potential PET-MAD, with D3's dispersion, relaxed 32 placings, and has a work of separation of 1.89 J/m² for this one", "LaCuO₂ ends, before relaxing and in one cell of its face, in O, LaCu at 0.7 Å, O at 1.3 Å", "NiB ends, before relaxing and in one cell of its face, in Ni, B at 0.8 Å, B at 1.1 Å, Ni at 1.9 Å"], "other_endings": [], "bonding": "shortest distance across 1.93 Å (Ni–O, the film's atom first); contacts within 1.17 times their covalent radii and 0.7 Å of both atoms' shortest: Ni–O 4.3 per nm² at 1.93 Å, Ni–Cu 4.3 per nm² at 2.58 Å, B–La 12.9 per nm² at 3.10–3.25 Å", "structure": {"cell_A": [[3.832, 0.0, 0.0], [0.0, 6.054, 0.0], [0.0, 0.0, 40.96]], "symbols": "O La Cu O O La Cu O O La Cu O O La Cu O O La Cu O O La Cu O Ni B B Ni Ni B B Ni Ni B B Ni Ni B B Ni Ni B B Ni Ni B B Ni Ni B B Ni Ni B B Ni", "substrate_atoms": 24, "positions_from_the_learned_potential_A": [[0.0, 4.65, 6.7], [1.92, 5.85, 7.18], [0.01, 2.96, 7.27], [0.01, 1.24, 7.78], [1.92, 5.86, 9.53], [0.0, 1.18, 10.17], [1.92, 4.19, 10.2], [1.92, 2.51, 10.84], [0.0, 1.06, 12.61], [1.92, 2.42, 13.27], [0.0, 5.44, 13.27], [3.83, 3.77, 13.92], [1.92, 2.28, 15.7], [0.0, 3.63, 16.35], [1.92, 0.6, 16.35], [1.92, 4.98, 17.01], [0.0, 3.54, 18.78], [1.91, 4.93, 19.42], [0.0, 1.88, 19.48], [3.83, 0.2, 20.14], [1.92, 4.74, 21.8], [3.82, 6.0, 22.56], [1.94, 3.09, 22.48], [1.92, 1.34, 22.84], [3.56, 5.82, 34.26], [1.65, 5.82, 33.73], [0.74, 4.31, 33.56], [2.59, 4.31, 32.6], [0.7, 5.82, 31.79], [2.62, 5.82, 31.05], [1.7, 4.3, 30.7], [3.63, 4.31, 29.93], [1.72, 5.83, 29.14], [3.65, 5.83, 28.36], [2.73, 4.32, 28.01], [0.82, 4.32, 27.25], [2.75, 5.83, 26.45], [0.81, 5.83, 25.55], [3.7, 4.32, 25.26], [1.79, 4.29, 24.77], [3.56, 2.8, 34.26], [1.65, 2.8, 33.73], [0.74, 1.28, 33.56], [2.59, 1.28, 32.6], [0.7, 2.8, 31.79], [2.62, 2.79, 31.05], [1.7, 1.28, 30.7], [3.63, 1.29, 29.93], [1.72, 2.8, 29.14], [3.65, 2.8, 28.37], [2.74, 1.28, 28.01], [0.83, 1.28, 27.24], [2.74, 2.81, 26.49], [0.77, 2.82, 25.6], [3.7, 1.29, 25.35], [1.8, 1.34, 24.75]], "relaxed_positions_A": [[0.0, 4.65, 6.7], [1.92, 5.85, 7.18], [0.01, 2.96, 7.27], [0.01, 1.24, 7.78], [1.92, 5.86, 9.53], [0.0, 1.18, 10.17], [1.92, 4.19, 10.2], [1.92, 2.51, 10.84], [0.0, 1.06, 12.61], [1.92, 2.42, 13.27], [0.0, 5.44, 13.27], [3.83, 3.77, 13.92], [1.92, 2.28, 15.7], [0.0, 3.63, 16.35], [1.92, 0.6, 16.35], [1.92, 4.98, 17.01], [0.0, 3.54, 18.8], [1.92, 4.93, 19.43], [0.0, 1.88, 19.48], [3.84, 0.21, 20.14], [1.92, 4.74, 21.83], [3.83, 6.03, 22.57], [1.93, 3.09, 22.5], [1.94, 1.35, 22.85], [3.58, 5.82, 34.32], [1.68, 5.82, 33.79], [0.76, 4.3, 33.61], [2.62, 4.3, 32.65], [0.72, 5.82, 31.84], [2.65, 5.82, 31.1], [1.72, 4.3, 30.75], [3.66, 4.31, 29.98], [1.72, 5.82, 29.19], [3.65, 5.82, 28.39], [2.73, 4.31, 28.05], [0.83, 4.31, 27.3], [2.74, 5.8, 26.47], [0.78, 5.81, 25.56], [3.68, 4.3, 25.31], [1.78, 4.27, 24.79], [3.58, 2.79, 34.32], [1.68, 2.79, 33.79], [0.76, 1.28, 33.61], [2.62, 1.28, 32.65], [0.72, 2.79, 31.84], [2.65, 2.79, 31.1], [1.72, 1.27, 30.75], [3.66, 1.28, 29.98], [1.72, 2.79, 29.18], [3.66, 2.79, 28.4], [2.74, 1.27, 28.05], [0.84, 1.27, 27.3], [2.74, 2.8, 26.51], [0.74, 2.8, 25.58], [3.69, 1.28, 25.4], [1.79, 1.32, 24.78]], "largest_force_eV_per_A": 0.05}, "run_times": ["structure search with the learned potential PET-MAD and D3 (56 atoms): 128 s on 16 vCPUs (AMD EPYC).", "r²SCAN+rVV10 potentials and edges of a bulk crystal in our DFT code (4 atoms): 9 s on 16 vCPUs (Intel Xeon).", "HSE06 band edges of a bulk crystal in our DFT code (4 atoms): 7 s on 16 vCPUs (AMD EPYC).", "r²SCAN+rVV10 relaxation of a slab in our DFT code, 3 runs (24 to 56 atoms): 33 to 145 s each on 16 vCPUs (AMD EPYC).", "r²SCAN+rVV10 single point of a slab in our DFT code, 3 runs (24 to 56 atoms): 20 to 127 s each on 16 vCPUs (AMD EPYC)."]}